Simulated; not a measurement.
{"series": "Pairs of La on a site of Al with a defect on a site of Al in α-Al2O3, at the charge 0", "what_changes": "the partner", "about": "These values are gathered from the members' own records, and the series may have further members that aren't given here. A pair of members is compared in the methods that have both. The methods disagree on it if two put it in opposite orders, each by more than any stated margin, and it's otherwise too close to tell if one is within that margin. Signs are counted likewise. A percentage is null where the mean size is within the margin. Agreement between methods doesn't show that they're right.", "quantities": [{"quantity": "the relaxation volume, in Å³", "methods_and_checks": ["Plane-wave PAW DFT, from supercells' stresses, with each method on its own lattice. Against measurements, and as a share of their mean size, HSE06 missed the volumes of 12 dopants in Si, Ge, GaAs and diamond by 20% on average, the pressure shifts of 16 levels in Si, Ge, GaAs and InP by 19%, and the traceless dipoles of 6 defects in Si and diamond by 26%, with every clear sign right. Most of those levels' shifts are largely the band's own. No other host was checked, and so no oxide or nitride."], "members": [{"member": "C on a site of Al", "HSE06": 19.9, "DD-r²SCAN": 19.7, "r²SCAN": 20.1}, {"member": "Ca on a site of Al", "HSE06": 28.4, "DD-r²SCAN": 28.4, "r²SCAN": 28.5}, {"member": "Ga on a site of Al", "HSE06": 20.9, "DD-r²SCAN": 20.7, "r²SCAN": 21.2}, {"member": "Hf on a site of Al", "HSE06": 30.2, "DD-r²SCAN": 30.2, "r²SCAN": 30.4}, {"member": "La on a site of Al", "HSE06": 35.0, "DD-r²SCAN": 35.1, "r²SCAN": 35.7}, {"member": "Mg on a site of Al", "HSE06": 21.3, "DD-r²SCAN": 21.3, "r²SCAN": 21.3}, {"member": "Y on a site of Al", "HSE06": 30.2, "DD-r²SCAN": 30.1, "r²SCAN": 30.6}, {"member": "Zn on a site of Al", "HSE06": 22.2, "DD-r²SCAN": 22.3, "r²SCAN": 22.2}, {"member": "Zr on a site of Al", "HSE06": 30.6, "DD-r²SCAN": 30.7, "r²SCAN": 31.1}], "agreement": {"margin": 0.7, "all methods": {"on_each_member's_sign": {"agree": 9, "disagree": 0}, "on_each_pair's_order": {"agree": 32, "disagree": 0, "too_close_to_tell": 4}}, "DD-r²SCAN against HSE06": {"on_each_member's_sign": {"agree": 9, "disagree": 0}, "on_each_pair's_order": {"agree": 32, "disagree": 0, "too_close_to_tell": 4}, "mean_difference": -0.0222, "mean_absolute_difference_as_percent_of_the_mean_size": 0.3, "mean_absolute_difference_in_changes_between_members_as_percent_of_their_mean_size": 2.2}, "r²SCAN against HSE06": {"on_each_member's_sign": {"agree": 9, "disagree": 0}, "on_each_pair's_order": {"agree": 32, "disagree": 0, "too_close_to_tell": 4}, "mean_difference": 0.267, "mean_absolute_difference_as_percent_of_the_mean_size": 1.0, "mean_absolute_difference_in_changes_between_members_as_percent_of_their_mean_size": 4.3}}}]}